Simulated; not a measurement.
{"material": "Cmce KO(111) on Fm-3m Mg₂Sn(111)", "family": "junctions of semiconductors and insulators", "design": {"substrate": "Mg2Sn", "film": "KO", "fit": 1}, "method": "One abrupt interface between two stoichiometric slabs in vacuum, at 0 K, with the film strained to the substrate. Indices are on the axes of each space group's standard setting. Each crystal was relaxed beforehand in r²SCAN+rVV10 in VASP. The learned potential PET-MAD ranked its faces and endings, and with D3 chose the arrangement, and but for magnetic metals and some other magnets set the film's thinning and inner displacements and each slab's far face, which DFT holds as they are. r²SCAN+rVV10 in our DFT code (PAW, 480 eV, dipole correction) relaxed up to 6 Å on each side of the interface, and the same atoms of each slab alone, for up to three pairs of endings. The values are those of the pair with the highest work of separation less the cost of its two cuts, which is the potential's less what the bare slabs gain in DFT. Band edges are those of the unstrained bulk crystals in HSE06, plus any spin–orbit shift from r²SCAN in VASP, lined up by the atoms' potentials in each slab's middle, and followed to the interface along any field there.", "check_against_measurements": {"summary": "The valence offsets were compared with published measurements on 103 pairs, whatever face was measured, and the conduction offsets on 40, many of them derived from measured gaps. They were 0.91 and 0.93 eV off (root mean square). Half of the valence offsets were within 0.38 eV, but 19 missed by over 1 eV, and the worst by 3.9 eV. Sorted afterwards, those with a face that is said to be made neutral by a partly filled plane, or with a warning of a field, did no better than predicting no change, and those with a gap of over 6 eV were about 1.2 eV off. The work and the dipole are unchecked. About a fifth of the library was added after this comparison: most of its magnets, ordered alloys and semimetals, every crystal of over 24 atoms, and those with Pr, Nd or a noble gas.", "properties": {"valence offset": {"bar": "missed, with a mean error in a change of 0.92 eV, against a bar of 0.35 and 1.76 for predicting no change", "least_change_taken_as_resolved": "0.95 eV"}, "conduction offset": {"bar": "missed, with a mean error in a change of 0.70 eV, against a bar of 0.35 and 1.42 for predicting no change", "least_change_taken_as_resolved": "0.95 eV"}}}, "known_limit": "Our DFT code often warns that a k-mesh, which is shifted off Γ, lacks the crystal's symmetry. For 107 bulk crystals with that warning, the HSE06 gaps were within 0.1 eV of VASP's. Its effect on the slabs is untested.", "warnings": ["Nothing tests how far the two crystals would react in time, or whether this interface could be grown. Other faces, endings or oxygen contents can give very different values."], "caution": "Some of these results are doubtful; see the notes after them.", "substrate": {"formula": "Mg2Sn", "space_group": "Fm-3m", "lattice_lengths_A": [6.737, 6.737, 6.737], "face": "(111)", "cells_in_the_ending": 1, "outer_planes_before_relaxing": "Mg, Sn at 1.0 Å, Mg at 1.9 Å", "on_the_relaxed_bare_face": "each element's outermost atom lies at a depth of 0.0 Å for Mg and 0.6 Å for Sn", "hse06_gap_eV": 0.04, "r2scan_rvv10_gap_without_spin_orbit_coupling_eV": 0.2, "spin_orbit_coupling_included": true, "bare_ionisation_energy_eV": 3.21, "bare_electron_affinity_eV": 3.17}, "film": {"formula": "KO", "space_group": "Cmce", "lattice_lengths_A": [6.664, 6.911, 6.423], "face": "(111)", "cells_in_the_ending": 1, "outer_planes_before_relaxing": "K, KO at 0.7 Å, O₂ at 1.3 Å, KO at 1.9 Å", "on_the_relaxed_bare_face": "each element's outermost atom lies at a depth of 0.0 Å for K and 0.6 Å for O", "note": "The lattice lengths are the unstrained crystal's, and the bare levels the strained film's.", "hse06_gap_eV": 4.24, "r2scan_rvv10_gap_without_spin_orbit_coupling_eV": 2.93, "spin_orbit_coupling_included": false, "bare_ionisation_energy_eV": 3.14, "bare_electron_affinity_eV": -1.1}, "fit": "1 cell of KO(111) on 2 of Mg₂Sn(111), with [1-10] along [10-1], in 39.3 Å² and 76 atoms; the film is strained by +3.2% and −1.0% in the plane and −0.7% along its normal", "values": {"valence_offset_eV": -3.58, "conduction_offset_eV": 0.62, "work_of_separation_J_per_m2": 1.04, "shortest_distance_across_A": 2.08, "interface_dipole_eV": -3.66, "alignment": "straddling (type I), with the lower conduction edge in Mg₂Sn and the higher valence edge in Mg₂Sn"}, "standard_errors": {"valence_offset_eV": 0.08, "conduction_offset_eV": 0.08, "interface_dipole_eV": 0.08}, "definitions": {"valence_offset_eV": "The film's valence edge less the substrate's.", "conduction_offset_eV": "The film's conduction edge less the substrate's.", "work_of_separation_J_per_m2": "The energy to part the interface into two relaxed slabs, with the film still strained.", "shortest_distance_across_A": "The shortest distance between an atom of the substrate and one of the film.", "interface_dipole_eV": "How far joining raises the film's levels against the substrate's, from where a common vacuum level puts them.", "standard_errors": "Rough allowances for tied endings, a field in a slab, charge in r²SCAN's bands or a semimetal's gap on the k-mesh. They aren't statistical, and leave out the method's own error."}, "search": ["the learned potential PET-MAD, with D3's dispersion, relaxed 32 placings, and has a work of separation of 1.19 J/m² for this one", "Mg₂Sn ends, before relaxing and in one cell of its face, in Mg, Sn at 1.0 Å, Mg at 1.9 Å", "KO ends, before relaxing and in one cell of its face, in K, KO at 0.7 Å, O₂ at 1.3 Å, KO at 1.9 Å"], "other_endings": [], "bonding": "shortest distance across 2.08 Å (O–Mg, the film's atom first); contacts within 1.17 times their covalent radii and 0.7 Å of both atoms' shortest: O–Mg 7.6 per nm² at 2.08–2.23 Å, K–Mg 2.5 per nm² at 3.50 Å, K–Sn 10.2 per nm² at 3.54–3.79 Å", "structure": {"cell_A": [[4.764, 0.0, 0.0], [0.0, 8.252, 0.0], [0.0, 0.0, 53.76]], "symbols": "Mg Sn Mg Mg Sn Mg Mg Sn Mg Mg Sn Mg Mg Sn Mg Mg Sn Mg Mg Sn Mg Mg Sn Mg Mg Sn Mg Mg Sn Mg Mg Sn Mg Mg Sn Mg K K O O O O K K K K O O O O K K K K O O O O K K K K O O O O K K K K O O O O K K", "substrate_atoms": 36, "positions_from_the_learned_potential_A": [[0.0, 8.25, 6.9], [2.38, 1.37, 7.55], [0.0, 2.75, 8.64], [2.39, 1.37, 10.52], [0.0, 2.75, 11.53], [0.0, 0.0, 12.5], [0.0, 2.75, 14.45], [0.0, 0.0, 15.42], [2.38, 1.38, 16.39], [0.0, 0.0, 18.34], [2.38, 1.38, 19.31], [0.0, 2.75, 20.28], [2.38, 1.38, 22.23], [0.0, 2.75, 23.2], [0.0, 8.24, 24.23], [4.72, 2.81, 26.09], [0.0, 8.2, 27.09], [2.41, 1.33, 27.84], [2.38, 4.13, 6.9], [4.76, 5.5, 7.55], [2.38, 6.87, 8.64], [0.0, 5.5, 10.52], [2.38, 6.88, 11.53], [2.38, 4.13, 12.5], [2.38, 6.88, 14.45], [2.38, 4.13, 15.42], [4.76, 5.5, 16.39], [2.38, 4.13, 18.34], [0.0, 5.5, 19.31], [2.38, 6.88, 20.28], [0.0, 5.5, 22.23], [2.38, 6.88, 23.2], [2.38, 4.13, 24.25], [2.37, 6.81, 26.09], [2.31, 4.15, 27.18], [4.51, 5.56, 28.4], [3.79, 3.88, 46.86], [2.27, 7.52, 46.34], [1.43, 4.85, 46.32], [3.76, 1.46, 45.73], [4.63, 0.24, 45.58], [2.3, 5.06, 45.1], [1.38, 2.42, 45.07], [4.71, 6.07, 44.39], [3.83, 0.93, 43.16], [2.37, 4.52, 42.46], [1.48, 1.92, 42.48], [3.83, 6.72, 41.95], [0.02, 5.56, 41.8], [2.37, 2.1, 41.27], [1.49, 7.75, 41.28], [0.01, 3.08, 40.58], [3.94, 6.24, 39.36], [2.47, 1.57, 38.65], [1.59, 7.23, 38.67], [3.94, 3.76, 38.14], [0.13, 2.61, 37.99], [2.48, 7.4, 37.46], [1.6, 4.8, 37.46], [0.12, 0.13, 36.76], [4.06, 3.28, 35.54], [2.58, 6.87, 34.84], [1.7, 4.27, 34.85], [4.05, 0.81, 34.32], [0.18, 7.85, 34.15], [2.55, 4.44, 33.6], [1.69, 1.83, 33.76], [0.19, 5.41, 33.01], [4.11, 0.29, 31.8], [2.6, 3.95, 31.03], [1.73, 1.28, 31.14], [4.13, 6.15, 30.42], [0.27, 4.95, 30.29], [2.59, 1.48, 29.91], [1.85, 7.18, 29.97], [0.16, 2.49, 29.54]], "relaxed_positions_A": [[0.0, 8.25, 6.9], [2.38, 1.37, 7.55], [0.0, 2.75, 8.64], [2.39, 1.37, 10.52], [0.0, 2.75, 11.53], [0.0, 0.0, 12.5], [0.0, 2.75, 14.45], [0.0, 0.0, 15.42], [2.38, 1.38, 16.39], [0.0, 0.0, 18.34], [2.38, 1.38, 19.31], [0.0, 2.75, 20.28], [2.38, 1.38, 22.23], [0.0, 2.75, 23.2], [-0.0, 8.24, 24.2], [4.72, 2.82, 26.09], [-0.0, 8.2, 27.12], [2.41, 1.34, 27.85], [2.38, 4.13, 6.9], [4.76, 5.5, 7.55], [2.38, 6.87, 8.64], [0.0, 5.5, 10.52], [2.38, 6.88, 11.53], [2.38, 4.13, 12.5], [2.38, 6.88, 14.45], [2.38, 4.13, 15.42], [4.76, 5.5, 16.39], [2.38, 4.13, 18.34], [0.0, 5.5, 19.31], [2.38, 6.88, 20.28], [0.0, 5.5, 22.23], [2.38, 6.88, 23.2], [2.38, 4.13, 24.22], [2.36, 6.82, 26.09], [2.31, 4.16, 27.21], [4.56, 5.53, 28.38], [3.77, 3.87, 46.88], [2.25, 7.5, 46.35], [1.41, 4.84, 46.33], [3.74, 1.44, 45.75], [4.61, 0.22, 45.6], [2.28, 5.05, 45.11], [1.37, 2.4, 45.09], [4.7, 6.06, 44.41], [3.82, 0.91, 43.17], [2.36, 4.5, 42.48], [1.46, 1.91, 42.49], [3.81, 6.7, 41.97], [-0.0, 5.55, 41.82], [2.35, 2.08, 41.29], [1.47, 7.74, 41.3], [-0.01, 3.07, 40.6], [3.93, 6.22, 39.37], [2.45, 1.56, 38.67], [1.57, 7.21, 38.68], [3.92, 3.75, 38.15], [0.11, 2.59, 38.0], [2.46, 7.38, 37.47], [1.58, 4.79, 37.48], [0.1, 0.11, 36.78], [4.04, 3.27, 35.56], [2.56, 6.85, 34.85], [1.68, 4.26, 34.87], [4.03, 0.79, 34.33], [0.17, 7.85, 34.19], [2.54, 4.43, 33.64], [1.68, 1.82, 33.74], [0.19, 5.4, 32.97], [4.13, 0.28, 31.77], [2.61, 3.96, 30.98], [1.76, 1.3, 31.19], [4.15, 6.15, 30.48], [0.28, 4.96, 30.32], [2.58, 1.47, 29.95], [1.88, 7.18, 29.95], [0.18, 2.49, 29.57]], "largest_force_eV_per_A": 0.025}, "notes_on_the_results": {"warnings": ["r²SCAN all but closes Mg₂Sn's gap, so its edges are less sure.", "The slab of KO carries a field, by which its levels are put 0.54 eV lower at the interface than in its middle. The values are less sure for that."]}, "run_times": ["structure search with the learned potential PET-MAD and D3 (76 atoms): 177 s on 16 vCPUs (AMD EPYC).", "r²SCAN+rVV10 potentials and edges of a bulk crystal in our DFT code, 2 runs (3 to 8 atoms): 4 s each on 16 vCPUs (AMD EPYC).", "HSE06 band edges of a bulk crystal in our DFT code, 2 runs (3 to 8 atoms): 6 to 7 s each on 16 vCPUs (AMD EPYC).", "r²SCAN+rVV10 relaxation of a slab in our DFT code (76 atoms): 773 s on 16 vCPUs (Intel Xeon).", "r²SCAN+rVV10 single point of a slab in our DFT code (76 atoms): 572 s on 16 vCPUs (Intel Xeon).", "r²SCAN+rVV10 relaxation of a slab in our DFT code, 2 runs (36 to 40 atoms): 36 to 64 s each on 16 vCPUs (Intel Xeon).", "r²SCAN+rVV10 single point of a slab in our DFT code, 2 runs (36 to 40 atoms): 34 to 39 s each on 16 vCPUs (AMD EPYC, Intel Xeon)."]}